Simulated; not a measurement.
{"formula": "Mg3Cu2Ga", "space_group": "Fd-3m", "property": "orbital make-up of the electronic states", "method": {"name": "r²SCAN, with Löwdin's projections of the states", "program": "our DFT code", "known_error": "In our tests on 61 crystals, our DFT code and VASP agreed within 0.05 eV on a centre and 1 point on a share nine times in ten, but another choice of orbitals often changes a share by 10 to 60% of itself, and typically moves a centre by 0.1 eV, or by 0.3 for an early metal's d and 0.7 for a metal's p."}, "notes": ["Our DFT code projects the states on free atoms' orbitals, made orthogonal by Löwdin's method, and our own script averages over energy, so counts and shares are approximate.", "A shell's centre is the mean energy of the middle 80% of its filled states, over all its element's atoms, and its marks are the means around their 10% and 90% points. Its count includes its share of the bonds, so a formally empty shell has one too.", "Energies are from the Fermi level, and states are counted down to −12 eV, or −17 for Ga 4s and Ga 4p. A shell may have gaps between its marks, so its centre is a mean and needn't be a level. Weight in a distant band can pull a mark far out, and the centre too.", "Densities of states are of both spins, and are converged to about 5%, except beside narrow peaks and in dips. Those at the Fermi level are averaged over about 0.1 eV, so beside a steep edge they take in its tail."], "caution": "Some of these results are doubtful; see the notes after them.", "structure": {"origin_choice": 2, "cell": {"a": 11.64}, "sites": [["Mg", "48f", 0.4276, 0.125, 0.125], ["Cu", "32e", 0.207, 0.207, 0.207], ["Ga", "16c", 0, 0, 0]], "relaxed_in": "r²SCAN", "starting_structure": "a guess, made by putting other elements into another crystal's structure, and relaxing or resizing it with learned potentials"}, "values": {"filled_shells": {"Cu 3d": {"electrons_per_atom": 9.8, "centre_eV": -3.59, "lower_mark_eV": -4.5, "upper_mark_eV": -2.8}, "Ga 4s": {"electrons_per_atom": 1.5, "centre_eV": -6.95, "lower_mark_eV": -9.6, "upper_mark_eV": -1.9}, "Ga 4p": {"electrons_per_atom": 3.4, "centre_eV": -3.43, "lower_mark_eV": -6.4, "upper_mark_eV": -0.6}}, "states_at_the_fermi_level_per_eV_per_atom": 0.22, "mean_states_per_eV_per_atom_in_ranges_from_the_fermi_level": {"−1.5 to 0 eV": 0.31, "−0.3 to 0 eV": 0.18, "0 to 0.3 eV": 0.27, "0 to 1.5 eV": 0.29}, "shares_at_the_fermi_level_percent": {"Ga 4p": 28, "Cu 3d": 11, "Ga 4s": 3, "the rest": 58}, "states_at_the_fermi_level_per_eV_per_atom_of_its_element": {"Cu 3d": 0.073, "Ga 4s": 0.044, "Ga 4p": 0.37}}, "ground_state": {"method": "r²SCAN", "program": "our DFT code", "energy_above_hull_meV_per_atom": 0, "magnetic_order": "none"}, "notes_on_the_results": {"notes": ["Within 1.5 eV of the Fermi level the density of states, per eV and atom and averaged over about 0.1 eV, is highest (0.48) at −1.45 eV. Within 1.5 eV of the Fermi level it is lowest (0.16) at −0.15 eV.", "The rest of the states lies in shells that aren't named, such as most elements' outer s, or in no orbital, as between the atoms. At the Fermi level it is so large that the named shells are a poor description. Most metals' empty p shells aren't projected on, so their neighbours' counts and shares take in part of that weight."]}, "run_times": {"this_property": ["Our DFT code, r²SCAN single point with density of states (24 atoms, 6×6×6 k-mesh, 10×10×10 k-mesh for the density of states): 26 s on 16 vCPUs (AMD EPYC)."]}}